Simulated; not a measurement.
{"property": "how strain changes a point defect's energies", "host": "quartz-type GeO2", "formula": "GeO2", "defect": "N on a site of O paired with Y on a site of Ge", "symbol": "N_O–Y_Ge", "method": "Plane-wave PAW DFT, in a supercell of 126 sites with one k-point away from Γ, Gaussian smearing of 0.01 eV and no symmetry, at 0 K and without vibrations, dispersion or spin–orbit coupling. Each charge starts from its own lowest site, structure and spin, which a search of many sites, rebonded shapes and random moves had found in r²SCAN and HSE06, without strain and with an older build. HSE06 relaxed the atoms to 0.005 eV/Å without strain, and to 0.01 at each strain of the series. DD-r²SCAN and r²SCAN each moved the atoms again, without strain. Each method has its own lattice and elastic constants, and its cutoff's middle is 510 eV in HSE06, 570 eV in DD-r²SCAN and 570 eV in r²SCAN. DD-r²SCAN is a dielectric-dependent global hybrid on r²SCAN, whose 33.9% of exact exchange is the inverse of r²SCAN's optical permittivity. Each relaxed cell was searched for lower electronic states, with an open shell's net spin held. A strained one starts from the unstrained structure and magnetic order, so another form may come lower under strain. Dipoles come from the stress less the perfect supercell's, averaged over the defect's own symmetry. Charged formation energies have Kumagai and Oba's correction, with r²SCAN's static permittivity and its slope in the strain. Their dipoles take the band edge's own slope, in place of the program's estimated offset.", "known_error": "Against measurements, and as a share of their mean size, HSE06 missed the volumes of 12 dopants in Si, Ge, GaAs and diamond by 20% on average, the pressure shifts of 16 levels in Si, Ge, GaAs and InP by 19%, and the traceless dipoles of 6 defects in Si and diamond by 26%, with every clear sign right. Most of those levels' shifts are largely the band's own. No other host was checked, and so no oxide or nitride.", "definitions": "Strain and stress are positive in tension. The conventional cell's a lies along x and its b in the plane of x and y, and tensors are listed as xx, yy, zz, yz, xz and xy. The elastic dipole is minus the formation energy's slope in the strain, with the atoms' chemical potentials fixed. The relaxation volume is that energy's slope in the pressure, where 1 Å³ is 6.24 meV/GPa. It's the crystal's change of volume at a fixed number of sites. An atom's listed neighbours are only its nearest, and may leave out bonds that are over about a tenth longer. A charged defect's values depend on where its electrons go, and have the Fermi level tied to the valence band's top unless they name the conduction band. Where a strain splits either edge, dipoles and slopes take its mean, while the series takes the highest valence state and the lowest conduction one. Under biaxial strain the crystal is a film on the named plane with a free face, and under uniaxial stress a bar along the named direction with free sides, both by linear elasticity. Slopes are for the printed orientation under each equivalent plane or direction. The series takes at each sign the one that lowers the energy most, as if the defect could turn. Each charge is oriented and turned by itself, so the difference of two charges' printed slopes needn't be a level's. The values hold only for the printed form and its copies under the host's symmetry. Any form on an unlike site or along an unlike bond wasn't strained, though it can lie close in energy and have slopes of the other sign.", "notes": ["At the charge -1: In the search this pair lay above its separated parts at every Fermi level, so it isn't bound, and would last only while they can't move.", "At the charge -2: In the search this pair lay above its separated parts at every Fermi level, so it isn't bound, and would last only while they can't move.", "By the search it can also take the charge +1, +2 and +3, at which it wasn't strained.", "All the methods share a supercell and k-point that needn't have the host's symmetry. Where an unpaired electron has nearly equal orbitals to choose from, that can pick one or turn the dipole.", "In HSE06 a first series tipped the charge -1 into a form that is 0.09 eV lower even without strain, and all its values are for that form.", "In HSE06 the relaxation volume of the charge -2 is 13.9 Å³ by the energies at the two pressures, against 11.3 by the stress, so it's unsure or changes quickly with the volume."], "host_crystal": {"space_group": "P3_121", "a_b_c_Å": {"HSE06": [5.066, 5.066, 5.698], "DD-r²SCAN": [4.996, 4.996, 5.633], "r²SCAN": [4.987, 4.987, 5.675]}, "volume_per_atom_Å3": {"HSE06": 14.07, "DD-r²SCAN": 13.53, "r²SCAN": 13.58}, "bulk_modulus_GPa": {"HSE06": 37, "DD-r²SCAN": 39, "r²SCAN": 40}, "elastic_constants_in_HSE06_GPa": {"C11": 62, "C12": 19, "C13": 22, "C14": -3, "C24": 3, "C33": 99, "C44": 37, "C56": -3, "C66": 22}, "band_gap_eV": {"HSE06": 5.51, "DD-r²SCAN": 7.84, "r²SCAN": 4.22}, "gap_under_pressure_meV_per_GPa": {"HSE06": 56.0, "DD-r²SCAN": 51.3, "r²SCAN": 41.7}, "dipole_to_add_per_unit_charge_for_the_conduction_band_in_HSE06_eV": [2.2, 2.2, 1.5, 0.0, 0.0, 0.0]}, "states": [{"charge": 0, "net_spin_μB": 2, "structure_in_HSE06": {"point_group_within_0.04_Å": "1", "in_words": "One Y lies between the sites, with 3 O at 2.04 to 2.09 Å, 1 O at 2.46 Å and 1 N at 2.58 Å. One N has 1 Ge at 1.88 Å and 1 Y at 2.58 Å, and lies 0.34 Å from a site of O, which in the perfect crystal has 2 neighbours at a mean 1.74 Å. A site of Ge, which in the perfect crystal has 4 neighbours at a mean 1.74 Å, is empty, with 1 N at 1.48 Å, 1 O at 1.90 Å and 2 O at 2.21 to 2.33 Å from its middle. The host's other largest moves are O by 0.60 Å, O by 0.51 Å, O by 0.40 Å and O by 0.38 Å. The largest moments, in μB, are 1.72 on N and 0.10 on Ge.", "nearest_atoms_Å": ["N -0.77 0.47 1.02", "Y 0.78 -0.51 -0.80", "Ge -2.50 0.46 1.75", "O 0.07 1.22 -1.72", "O 2.22 -0.32 0.62", "O -0.87 -1.79 -0.70", "O 2.55 -0.47 -2.50", "O 2.74 -0.43 3.38", "O -2.81 -3.44 -1.66"]}, "Bader_charges_and_volumes_in_HSE06": "Y +2.27 e and 13.9 Å³; N -0.55 e and 19.7 Å³; the perfect host's Ge +2.60 e and 7.5 Å³; the perfect host's O -1.30 e and 17.3 Å³", "elastic_dipole_eV": {"HSE06": [8.5, 3.5, 4.6, -0.5, 3.7, 4.7], "DD-r²SCAN": [8.6, 2.8, 4.0, -0.6, 3.5, 4.4], "r²SCAN": [8.0, 2.6, 3.3, -0.7, 3.2, 4.0]}, "relaxation_volume_Å3": {"HSE06": 24.7, "DD-r²SCAN": 22.4, "r²SCAN": 19.9}, "slopes_of_the_formation_energy": {"meV_per_%_of_biaxial_strain": {"(0 0 1)": {"HSE06": -99, "DD-r²SCAN": -98, "r²SCAN": -91}}, "meV_per_%_of_strain_under_uniaxial_stress": {"[1 0 0]": {"HSE06": -69, "DD-r²SCAN": -72, "r²SCAN": -67}, "[1 1 0]": {"HSE06": -75, "DD-r²SCAN": -69, "r²SCAN": -59}, "[0 1 0]": {"HSE06": 32, "DD-r²SCAN": 35, "r²SCAN": 33}}}}, {"charge": -1, "net_spin_μB": 1, "structure_in_HSE06": {"point_group_within_0.04_Å": "1", "in_words": "One N has 1 Ge at 1.78 Å and 1 Y at 2.23 Å, and lies 0.56 Å from a site of O, which in the perfect crystal has 2 neighbours at a mean 1.74 Å. One Y has 3 O at 2.09 Å and 1 N at 2.23 Å, and lies 0.16 Å from a site of Ge, which in the perfect crystal has 4 neighbours at a mean 1.74 Å. The host's other largest moves are O by 0.50 Å, O by 0.34 Å, O by 0.33 Å and O by 0.32 Å. The largest moments, in μB, are 0.81 on N.", "nearest_atoms_Å": ["N 1.08 0.18 -0.29", "Y -1.03 -0.18 0.32", "Ge 1.76 -0.72 -1.67", "O -1.76 1.67 0.95", "O -1.16 -1.52 1.92", "O -2.01 -1.04 -1.31", "O 3.42 -1.07 -1.18", "O 1.61 0.22 -3.15", "O -3.86 3.18 1.80"]}, "Bader_charges_and_volumes_in_HSE06": "N -1.17 e and 19.6 Å³; Y +2.24 e and 14.7 Å³", "elastic_dipole_eV": {"HSE06": [9.1, 4.2, 6.2, 0.5, -0.6, -3.4], "DD-r²SCAN": [8.6, 3.6, 5.8, 0.8, -0.5, -3.4], "r²SCAN": [7.6, 3.3, 5.3, 1.0, -0.6, -2.8]}, "relaxation_volume_Å3": {"HSE06": 28.4, "DD-r²SCAN": 25.1, "r²SCAN": 21.7}, "relaxation_volume_with_the_Fermi_level_at_the_conduction_band_Å3": {"HSE06": 19.5, "DD-r²SCAN": 16.9, "r²SCAN": 15.0}, "slopes_of_the_formation_energy": {"meV_per_%_of_biaxial_strain": {"(0 0 1)": {"HSE06": -105, "DD-r²SCAN": -98, "r²SCAN": -84}}, "meV_per_%_of_strain_under_uniaxial_stress": {"[1 0 0]": {"HSE06": -71, "DD-r²SCAN": -68, "r²SCAN": -57}, "[1 1 0]": {"HSE06": 14, "DD-r²SCAN": 19, "r²SCAN": 18}, "[0 1 0]": {"HSE06": -61, "DD-r²SCAN": -57, "r²SCAN": -46}}}}, {"charge": -2, "net_spin_μB": 0, "structure_in_HSE06": {"point_group_within_0.1_Å": "1", "in_words": "One N lies between the sites, with 2 Ge at 1.78 to 1.79 Å and 1 Y at 2.41 Å. One Y has 3 O at 2.09 to 2.12 Å and 1 N at 2.41 Å, and lies 0.75 Å from a site of Ge, which in the perfect crystal has 4 neighbours at a mean 1.74 Å. One Ge lies between the sites, with 3 O at 1.71 to 1.79 Å and 1 N at 1.78 Å. A site of Ge, which in the perfect crystal has 4 neighbours at a mean 1.74 Å, is empty, with 1 O at 1.66 Å and 1 O at 1.86 Å from its middle. A site of O, which in the perfect crystal has 2 neighbours at a mean 1.74 Å, is empty, with 1 Ge at 1.68 Å from its middle. A site of O, which in the perfect crystal has 2 neighbours at a mean 1.74 Å, is empty, with 1 Y at 0.97 Å from its middle. In all, the count of empty sites is 3, and that of guests and atoms off their own sites 4. The host's other largest moves are O by 0.53 Å, O by 0.49 Å, O by 0.42 Å and O by 0.41 Å.", "nearest_atoms_Å": ["N 0.25 0.51 0.68", "Y -2.12 0.54 1.13", "Ge 0.36 -0.28 -0.92", "O 1.82 -1.17 -0.95", "O -1.09 -1.32 -0.99", "Ge 1.88 0.56 1.42", "O -0.08 0.90 -2.18", "O -3.65 -0.14 -0.15", "O -2.70 -0.60 2.79", "O -3.12 2.25 1.89", "O 3.47 0.67 0.66", "O 1.95 2.08 2.31"]}, "Bader_charges_and_volumes_in_HSE06": "N -1.69 e and 19.0 Å³; Y +2.29 e and 15.1 Å³; Ge +2.42 e and 8.0 Å³", "elastic_dipole_eV": {"HSE06": [-1.5, 4.9, 6.4, 0.4, 3.0, -0.1], "DD-r²SCAN": [-0.4, 4.3, 6.3, 0.7, 3.0, -0.1], "r²SCAN": [-1.1, 3.6, 6.2, 1.0, 2.5, 0.0]}, "relaxation_volume_Å3": {"HSE06": 11.3, "DD-r²SCAN": 11.3, "r²SCAN": 8.3}, "relaxation_volume_with_the_Fermi_level_at_the_conduction_band_Å3": {"HSE06": -6.7, "DD-r²SCAN": -5.2, "r²SCAN": -5.1}, "slopes_of_the_formation_energy": {"meV_per_%_of_biaxial_strain": {"(0 0 1)": {"HSE06": -5, "DD-r²SCAN": -12, "r²SCAN": 4}}, "meV_per_%_of_strain_under_uniaxial_stress": {"[1 0 0]": {"HSE06": 38, "DD-r²SCAN": 25, "r²SCAN": 32}, "[1 1 0]": {"HSE06": -23, "DD-r²SCAN": -20, "r²SCAN": -14}, "[0 1 0]": {"HSE06": -21, "DD-r²SCAN": -18, "r²SCAN": -14}}}}], "levels": [{"transition": "(0/-1)", "notes": ["These charges' lowest forms are different centres, on unlike sites, along unlike axes or with their parts exchanged. So this level and its shifts hold only if the defect can move from one to the other."], "above_the_valence_band_eV": {"HSE06": 3.53, "DD-r²SCAN": 4.98, "r²SCAN": 2.67}, "growth_of_its_distance_from_the_valence_band_meV_per_GPa": {"HSE06": 23, "DD-r²SCAN": 17, "r²SCAN": 11}, "growth_of_its_distance_from_the_conduction_band_meV_per_GPa": {"HSE06": 33, "DD-r²SCAN": 34, "r²SCAN": 31}}, {"transition": "(-1/-2)", "above_the_valence_band_eV": {"HSE06": 3.62, "DD-r²SCAN": 4.9, "r²SCAN": 2.56}, "growth_of_its_distance_from_the_valence_band_meV_per_GPa": {"HSE06": -107, "DD-r²SCAN": -87, "r²SCAN": -84}, "growth_of_its_distance_from_the_conduction_band_meV_per_GPa": {"HSE06": 163, "DD-r²SCAN": 138, "r²SCAN": 125}}], "agreement_of_the_methods": "Each of the defect's volumes and slopes has 3 methods. Of the 21 that aren't close to zero, they differ on the sign of 1 (the biaxial slope for the charge -2 on (0 0 1)), and their range is a median 23% of the largest size. They agree on the order of the charges' volumes.", "series_in_HSE06": {"hydrostatic_pressure": {"volume_change_%": [-1.5, 0.0, 1.5], "pressure_GPa": [0.57, 0.0, -0.55], "band_gap_eV": [5.543, 5.513, 5.48], "charge_0": {"change_in_formation_energy_meV": [85, 0, -88], "mean_distance_from_Y_to_its_3_nearest_O_Å": [2.071, 2.07, 2.07], "mean_distance_from_N_to_its_1_nearest_Ge_Å": [1.879, 1.881, 1.883]}, "charge_-1": {"change_in_formation_energy_meV": [96, 0, -102], "mean_distance_from_N_to_its_1_nearest_Ge_Å": [1.783, 1.782, 1.782], "mean_distance_from_Y_to_its_3_nearest_O_Å": [2.088, 2.088, 2.089]}, "charge_-2": {"change_in_formation_energy_meV": [47, 0, -50], "mean_distance_from_N_to_its_2_nearest_Ge_Å": [1.787, 1.788, 1.789], "mean_distance_from_Y_to_its_3_nearest_O_Å": [2.107, 2.108, 2.108]}, "(0/-1)_between_different_centres_above_the_valence_band_eV": [3.545, 3.534, 3.52], "(-1/-2)_above_the_valence_band_eV": [3.572, 3.621, 3.674]}, "biaxial_strain_on_(0 0 1)": {"strain_%": [-2.0, -1.0, 0.0, 1.0, 2.0], "stress_GPa": [-1.51, -0.73, 0.0, 0.7, 1.36], "volume_change_per_unit_strain": 1.55, "band_gap_eV": [5.557, 5.546, 5.513, 5.474, 5.432], "rise_of_the_valence_top_beyond_its_mean_slope_meV": [26, 3, 0, 0, 0], "charge_0": {"change_in_formation_energy_meV": [191, 98, 0, -103, -209], "mean_distance_from_Y_to_its_3_nearest_O_Å": [2.071, 2.071, 2.07, 2.07, 2.07], "mean_distance_from_N_to_its_1_nearest_Ge_Å": [1.878, 1.879, 1.881, 1.882, 1.884]}, "charge_-1": {"change_in_formation_energy_meV": [164, 98, 0, -112, -233], "mean_distance_from_N_to_its_1_nearest_Ge_Å": [1.783, 1.782, 1.782, 1.782, 1.781], "mean_distance_from_Y_to_its_3_nearest_O_Å": [2.09, 2.089, 2.088, 2.088, 2.088]}, "charge_-2": {"change_in_formation_energy_meV": [-49, 3, 0, -21, -48], "mean_distance_from_N_to_its_2_nearest_Ge_Å": [1.787, 1.788, 1.788, 1.787, 1.787], "mean_distance_from_Y_to_its_3_nearest_O_Å": [2.108, 2.107, 2.108, 2.109, 2.109]}, "(0/-1)_between_different_centres_above_the_valence_band_eV": [3.507, 3.534, 3.534, 3.524, 3.51], "(-1/-2)_above_the_valence_band_eV": [3.408, 3.526, 3.621, 3.712, 3.806], "notes": ["At -2% and -1%, the two levels of the charge -1 are in reverse order, so these forms give it no stable range there, though another of its centres might."]}, "uniaxial_stress_along_[1 0 0]_unless_another_is_named": {"strain_%": [-1.0, 0.0, 1.0], "stress_GPa": [-0.52, 0.0, 0.54], "volume_change_per_unit_strain": 0.58, "band_gap_eV": [5.525, 5.513, 5.498], "charge_0": {"direction": ["[0 1 0]", null, "[1 1 0]"], "change_in_formation_energy_meV": [-32, 0, -78], "mean_distance_from_Y_to_its_3_nearest_O_Å": [2.071, 2.07, 2.071], "mean_distance_from_N_to_its_1_nearest_Ge_Å": [1.88, 1.881, 1.88]}, "charge_-1": {"direction": ["[1 1 0]", null, "[1 0 0]"], "change_in_formation_energy_meV": [-13, 0, -75], "mean_distance_from_N_to_its_1_nearest_Ge_Å": [1.782, 1.782, 1.782], "mean_distance_from_Y_to_its_3_nearest_O_Å": [2.089, 2.088, 2.088]}, "charge_-2": {"direction": ["[1 0 0]", null, "[1 1 0]"], "change_in_formation_energy_meV": [-37, 0, -27], "mean_distance_from_N_to_its_2_nearest_Ge_Å": [1.788, 1.788, 1.787], "mean_distance_from_Y_to_its_3_nearest_O_Å": [2.106, 2.108, 2.108]}, "(0/-1)_between_different_centres_above_the_valence_band_eV": [3.554, 3.534, 3.536], "(-1/-2)_above_the_valence_band_eV": [3.597, 3.621, 3.669]}}, "run_times": ["HSE06 relaxation and search for lower states of the perfect supercell, in the DFT code (126 atoms): 28 s on one H200.", "HSE06 relaxation and search for lower states, in the DFT code, 4 runs (126 atoms): 30 to 65 s each on one H100.", "HSE06 relaxations and searches for lower states under strain of the perfect supercell, in the DFT code, 5 runs (126 atoms): 38 to 70 s each on one H200.", "HSE06 relaxations and searches for lower states under strain, in the DFT code, 4 runs (126 atoms): 160 to 203 s each on one H100.", "DD-r²SCAN relaxation and search for lower states of the perfect supercell, in the DFT code (126 atoms): 34 s on one H200.", "DD-r²SCAN relaxation and search for lower states, in the DFT code, 3 runs (126 atoms): 39 to 56 s each on one H100.", "r²SCAN relaxation and search for lower states of the perfect supercell, in the DFT code (126 atoms): 163 s on 8 vCPUs (AMD EPYC).", "r²SCAN relaxation and search for lower states, in the DFT code, 3 runs (126 atoms): 189 to 364 s each on 8 vCPUs (AMD EPYC 9755)."]}